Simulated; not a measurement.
{"formula": "PbRh2(SeO3)4", "space_group": "P1", "property": "Bader charges", "method": {"name": "r²SCAN, with Bader's analysis of the density", "program": "our DFT code", "known_error": "In our tests on over 100 crystals, our DFT code's and VASP's mean charges of an element differed by 0.01 e in the median, and by about 0.3 e at most, in perchlorates, where our DFT code's match a calculation with all the electrons."}, "notes": ["A Bader charge is not an oxidation state: in a salt it's usually smaller, and in an alloy it also counts how the atoms share the space.", "Our own script averages the atoms' charges, and gives any maximum of the density on a bond between two like atoms of a non-metal or metalloid to those atoms.", "The values leave out spin–orbit coupling.", "The remaining notes are on the crystal's structure and ground state.", "In our tests on compounds of Rh, Ir, Pd, Pt or Au with oxygen or a halogen, the gap in r²SCAN was typically 30 to 50% narrower than HSE06's, which may itself be too wide."], "values": {"mean_charges_e": {"Pb": 1.54, "Rh": 1.47, "Se": 2.04, "O": -1.05}, "mean_basin_volumes_Å3": {"Pb": 22.1, "Rh": 12.0, "Se": 15.0, "O": 13.4}}, "structure": {"cell": {"a": 5.216, "b": 6.787, "c": 7.615, "alpha": 85.35, "beta": 91.16, "gamma": 84.86}, "sites": [["Pb", "1a", 0.0664, 0.0115, -0.0132], ["Rh", "1a", 0.4905, 0.5005, 0.0002], ["Rh", "1a", 0.9931, 0.9978, 0.501], ["Se", "1a", 0.4829, 0.2036, 0.667], ["Se", "1a", 0.5118, 0.7914, 0.3318], ["Se", "1a", 1.0017, 0.4473, 0.2535], ["Se", "1a", 0.977, 0.5519, 0.7481], ["O", "1a", 0.0205, 0.7003, 0.5635], ["O", "1a", 0.1445, 0.6545, 0.9155], ["O", "1a", 0.2087, 0.9165, 0.2976], ["O", "1a", 0.2988, 0.0073, 0.6681], ["O", "1a", 0.3131, 0.3714, 0.2086], ["O", "1a", 0.4204, 0.2483, 0.8836], ["O", "1a", 0.555, 0.7562, 0.1117], ["O", "1a", 0.6646, 0.6252, 0.7885], ["O", "1a", 0.6844, 0.9912, 0.339], ["O", "1a", 0.7796, 0.0759, 0.7083], ["O", "1a", 0.8365, 0.3471, 0.0851], ["O", "1a", 0.9652, 0.296, 0.4382]], "relaxed_in": "r²SCAN", "starting_structure": "a guess, made by putting other elements into another crystal's structure, and relaxing or resizing it with learned potentials"}, "ground_state": {"method": "r²SCAN", "program": "our DFT code", "energy_above_hull_meV_per_atom": 0, "magnetic_order": "none"}, "run_times": {"this_property": ["Our DFT code, r²SCAN single point with Bader charges (19 atoms, 160 k-points): 26 s on 16 vCPUs (Intel Xeon)."]}}